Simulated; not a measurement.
{"property": "local vibrational modes of a defect", "host": "wurtzite ZnO", "formula": "ZnO", "defect": "Sn on a site of Zn paired with an interstitial H", "symbol": "Sn_Zn–H_i", "charge": "+1", "space_group_of_the_host": "P6_3mc", "series": ["Local modes of an interstitial H paired with another defect, in wurtzite ZnO", "Local modes of Sn_Zn–H_i in wurtzite ZnO, by charge", "Local modes of Sn_Zn–H_i(+1) across hosts"], "method": "Every value is calculated by DFT, and not measured, in the plane-wave PAW program VASP 6.6.1, and is in the meta-GGA r²SCAN unless it's under another method's name. The cell has 72 sites, on the lattice of r²SCAN in our DFT code, with one mean-value k-point, a cutoff of 500 eV and the PAW files H_GW, O_GW_new, Sn_d and Zn_GW. Its charge has a uniform background, and its forces no correction for that. Each run began with a rough one in PBEsol, from neutral atoms, whose mismatch in charge can set off a BRMIX warning there. The form and spin that it starts from were the lowest at this charge in HSE06, in a search of many sites, shapes and spins in our DFT code, on an earlier build, in which this charge is stable for some Fermi levels. That leaves out states whose carrier spreads into the host's bands. Such a search misses a lower form in about 4% of cases. r²SCAN relaxed that start, and moved the light atom (H#1) by ±0.02 Å along three axes. The other force constants began as the perfect supercell's in r²SCAN, with guessed springs for new bonds. Those that a local mode needs were then calculated, by further moves along it, until at least 95% of it lay along calculated moves. That analysis is by our own code. To compare methods, the screened hybrid HSE06 and the GGAs PBEsol and RPBE were each set to relax the defect in that cell, and to move it there along the highest of those modes, up to three (only the highest of a degenerate set), allowing for a small change in their shape. All keep that one lattice. Each method's own would change its values. A stretch's anharmonic levels solve Schrödinger's equation on r²SCAN's curve along that mode alone. That leaves out its coupling to bends, rotation and the neighbours' own motion, which matters most for H between two atoms or in a strong hydrogen bond. There is no dispersion term, spin–orbit coupling, temperature or zero-point expansion of the lattice.", "lab_check": "For modes of H, r²SCAN passed a check against 43 measured lines, mostly stretches, in Si, Ge, III–V and II–VI compounds and oxides. Taking the anharmonic fundamental where one is given, it was 3.3% off on average and 12% at worst, and its changes between defects in one host were 15% off, with the right sign in all 61 that were over 3%. Ten of those stretches have only a harmonic value, which was 5% too high on average. With the same anharmonic shifts, HSE06 was about 4% off (mostly too high), PBEsol 6% (mostly too low) and RPBE 3%. Over both H and heavier atoms, 45 isotope shifts were 4.6% off. Most of the measured lines were read in abstracts, reviews and tables, and no mode in a gap of the host's bands was among them.", "known_error": "In 95 defects in oxides, nitrides and other crystals with wide gaps, a cell of about twice this size changed local modes by 0.5% on average and 2.6% at most, but for one that relaxed otherwise. A 2×2×2 k-mesh changed those of about 120 defects by 0.2% on average and 3% at most. Harder PAW files at 950 eV changed 115 defects' modes by 0.5% on average and 7% at most. Moving every atom changed three defects' by at most 0.2%. A mode near a band's edge can count as local in one cell and not in another, and one can be missed if it's weakly localised, above all in a gap, or if it lies mostly on a displaced neighbour. Under 1,000 cm⁻¹ HSE06's values, which come from its forces, are now and then rough. ", "definitions": "A local mode here lies outside the perfect crystal's phonon bands (over 1% above their top, or in a gap and 2.5% clear of them), and has at least 30% of its kinetic energy on the light atoms and their neighbours. The defect's other atoms may have modes of their own, which are given apart, and only where they were calculated and lie over 2% above the bands. The point group is that of the atoms within about 3 Å of the defect, to 0.05 Å. Modes that it makes degenerate are given as one, at their mean, since the cell's shape and its k-points can split them, and can lower the point group too. Wavenumbers are harmonic unless they're called anharmonic, and are for each element's commonest isotope. Whether a mode shows in infrared absorption or Raman scattering isn't calculated. A light atom's force constants and own wavenumbers are with every other atom held, along its three principal axes, and aren't lines of a spectrum. Its quartiles are those of the wavenumbers among which its kinetic energy along that axis is shared once all atoms move. Inside the host's bands these are rough, since they rest mostly on the perfect crystal's force constants, and are no sharp lines. A small v is a vacancy.", "structure_in_r²SCAN": {"shape": "One Sn lies on a 4-fold site of Zn, with 3 O at 2.09 to 2.10 Å. One H lies between the sites, with 1 O at 0.97 Å. Those two atoms are 3.72 Å apart.", "point_group": "Cs", "atoms_Å": {"H#1": "0.000 0.000 0.000", "O#2": "0.008 0.928 0.295", "Sn#3": "-0.001 3.501 1.255", "O#4": "-1.657 -1.105 0.639", "Zn#5": "1.749 0.744 1.317", "Zn#6": "-1.738 0.757 1.314"}, "largest_force_left_eV/Å": 0.005}, "electrons_in_r²SCAN": {"net_spin_μB": 0, "least_gap_within_one_spin_at_the_k_point_eV": 2.06, "energies_of_other_net_spins_above_it_unrelaxed_eV": {"2 μB": 2.1}}, "top_of_the_host's_phonon_bands_in_r²SCAN": "584 cm⁻¹, from the force constants of a perfect cell of 140 sites. Those lack the long-range field of the longest longitudinal optical waves, which may lie higher, or in a gap. Without that field a gap among the optical bands can also close, and a mode in it then isn't listed.", "local_modes": [{"r²SCAN_wavenumber_cm⁻¹": 3550, "degeneracy": 1, "lies": "508% above the host's phonon bands", "motion": "It mainly stretches O#2–H#1.", "shares_of_its_kinetic_energy": {"H#1": 0.95, "O#2": 0.05}, "moves_for_a_longest_of_1": {"H#1": "-0.01 -0.95 -0.31", "O#2": "0.00 0.06 0.02"}, "changes_of_bonds_with_those_moves": {"H#1–O#2": 1.06}, "direction_of_H#1's_move": "72° from the c axis", "isotopes_in_r²SCAN": [{"change": "D in place of H at H#1", "wavenumber_cm⁻¹": 2579, "shift_cm⁻¹": -971.0, "ratio_of_H's_to_D's": 1.377}, {"change": "¹⁸O in place of ¹⁶O at O#2", "wavenumber_cm⁻¹": 3539, "shift_cm⁻¹": -10.7}], "anharmonic_in_r²SCAN": {"fundamental_cm⁻¹": 3357, "change_from_the_harmonic_%": -5.4, "first_overtone_cm⁻¹": 6512, "fundamental_with_D_cm⁻¹": 2478, "ratio_of_H's_to_D's": 1.355, "change_in_O#2–H#1_in_Å_and_energy_in_eV": ["-0.255 2.912", "-0.127 0.494", "0.000 0.000", "0.127 0.264", "0.255 0.799", "0.382 1.375", "0.510 1.898"]}, "by_method_cm⁻¹": {"r²SCAN": 3550, "HSE06": 3639, "PBEsol": 3334, "RPBE": 3433}, "methods'_range_as_%_of_their_mean": 8.7}, {"r²SCAN_wavenumber_cm⁻¹": 909, "degeneracy": 1, "lies": "56% above the host's phonon bands", "motion": "H#1 moves across its bond to O#2: a bend, or wag.", "shares_of_its_kinetic_energy": {"H#1": 0.93, "O#2": 0.05}, "moves_for_a_longest_of_1": {"H#1": "0.02 -0.30 0.95", "O#2": "0.00 0.02 -0.05"}, "direction_of_H#1's_move": "17° from the c axis", "isotopes_in_r²SCAN": [{"change": "D in place of H at H#1", "wavenumber_cm⁻¹": 673, "shift_cm⁻¹": -235.4, "ratio_of_H's_to_D's": 1.35}, {"change": "¹⁸O in place of ¹⁶O at O#2", "wavenumber_cm⁻¹": 907, "shift_cm⁻¹": -2.3}], "by_method_cm⁻¹": {"r²SCAN": 909, "HSE06": 935, "PBEsol": 874, "RPBE": 877}, "methods'_range_as_%_of_their_mean": 6.9}, {"r²SCAN_wavenumber_cm⁻¹": 841, "degeneracy": 1, "lies": "44% above the host's phonon bands", "motion": "H#1 moves across its bond to O#2: a bend, or wag.", "shares_of_its_kinetic_energy": {"H#1": 0.9, "O#2": 0.06}, "moves_for_a_longest_of_1": {"H#1": "-1.00 0.00 0.02", "O#2": "0.06 0.00 0.00"}, "direction_of_H#1's_move": "89° from the c axis", "isotopes_in_r²SCAN": [{"change": "D in place of H at H#1", "wavenumber_cm⁻¹": 642, "shift_cm⁻¹": -198.5, "ratio_of_H's_to_D's": 1.309}, {"change": "¹⁸O in place of ¹⁶O at O#2", "wavenumber_cm⁻¹": 838, "shift_cm⁻¹": -2.5}], "by_method_cm⁻¹": {"r²SCAN": 841, "HSE06": 845, "PBEsol": 795, "RPBE": 818}, "methods'_range_as_%_of_their_mean": 6.1}, {"r²SCAN_wavenumber_cm⁻¹": 342, "degeneracy": 1, "lies": "in the gap between the host's phonon bands, from 269 to 379 cm⁻¹", "motion": "It's mostly a motion of other atoms, with under a tenth of its kinetic energy on H#1.", "shares_of_its_kinetic_energy": {"O#2": 0.63, "Zn#5": 0.07, "Zn#6": 0.06, "H#1": 0.04, "Sn#3": 0.03, "O#4": 0.02}, "moves_for_a_longest_of_1": {"H#1": "0.01 0.90 0.30", "O#2": "0.01 0.91 0.42", "Sn#3": "0.00 -0.07 -0.03", "O#4": "0.12 0.14 -0.05", "Zn#5": "-0.12 -0.05 -0.09", "Zn#6": "0.12 -0.05 -0.09"}, "isotopes_in_r²SCAN": [{"change": "D in place of H at H#1", "wavenumber_cm⁻¹": 336, "shift_cm⁻¹": -5.9, "ratio_of_H's_to_D's": 1.018}, {"change": "¹⁸O in place of ¹⁶O at O#2", "wavenumber_cm⁻¹": 329, "shift_cm⁻¹": -12.4}]}], "light_atoms_in_r²SCAN": [{"atom": "H#1", "neighbours_Å": {"O#2": 0.974}, "nearest_N_O_or_F_that_it_faces": "O#4, at 2.09 Å from it and 2.65 Å from O#2, with an angle of 115° at the H", "principal_axes": [{"axis": "-0.01 -0.95 -0.31", "force_constant_eV/Å²": 44.2, "own_wavenumber_cm⁻¹": 3453, "quartiles_cm⁻¹": [3550, 3550, 3550]}, {"axis": "0.02 -0.31 0.95", "force_constant_eV/Å²": 2.9, "own_wavenumber_cm⁻¹": 885, "quartiles_cm⁻¹": [910, 910, 910]}, {"axis": "1.00 0.00 -0.02", "force_constant_eV/Å²": 2.43, "own_wavenumber_cm⁻¹": 809, "quartiles_cm⁻¹": [840, 840, 840]}], "harmonic_zero_point_energy_saved_by_D_meV": 91}], "bonds_by_method_Å": {"H#1–O#2": {"r²SCAN": 0.974, "HSE06": 0.97, "PBEsol": 0.993, "RPBE": 0.982}, "H#1···O#4": {"r²SCAN": 2.091, "HSE06": 2.079, "PBEsol": 2.071, "RPBE": 2.094}}, "host_crystal": {"primitive_cell_Å": ["3.2354 0.0000 0.0000", "-1.6177 2.8020 0.0000", "0.0000 0.0000 5.2115"], "supercell_matrices": {"72 sites": [[-1, -3, -1], [1, 3, -1], [3, 0, -1]]}}, "run_times": ["r²SCAN relaxation, force constants and local modes, in VASP, in the small cell (73 atoms): 5,990 s on 16 vCPUs (AMD EPYC).", "HSE06 relaxation and displacements, in VASP, in the small cell (73 atoms): 2,347 s on 32 vCPUs (AMD EPYC).", "PBEsol relaxation and displacements, in VASP, in the small cell (73 atoms): 731 s on 16 vCPUs (Intel Xeon).", "RPBE relaxation and displacements, in VASP, in the small cell (73 atoms): 766 s on 16 vCPUs (AMD EPYC).", "r²SCAN single point at another spin, in VASP, in the small cell (73 atoms): 207 s on 16 vCPUs (Intel Xeon)."]}